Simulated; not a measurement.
{"series": "On CuCl₂(001), one Cu atom takes one py after another", "what_changes": "their number", "about": "These values are gathered from the members' own records, and the series may have further members that aren't given here. A pair of members is compared in the methods that have both. The methods disagree on it if two put it in opposite orders, each by more than any stated margin, and it's otherwise too close to tell if one is within that margin. Signs are counted likewise. A percentage is null where the mean size is within the margin. Agreement between methods doesn't show that they're right.", "quantities": [{"quantity": "the energy to take up the last ligand, in eV", "methods_and_checks": ["A model of a step in thermal atomic layer etching. Materials and reagents are varied systematically, so this pair needn't be a known or workable etch. Each value is the energy of its equation's right side less the left, so a large positive one is a very unfavourable step. What isn't in square brackets is a gas. Each gas is the one written molecule, though some would condense or form dimers, as those of Al and Ga do strongly. Plane-wave PAW DFT, with no zero-point terms. Learned potentials proposed the structures, r²SCAN+rVV10 converged them, and any other method is a single point on those. RPBE has no dispersion term, so can put a state that dispersion binds, as it does a large adsorbed molecule, far too high. This sort of step hasn't been checked against measurements on surfaces. With two or more ligands on the atom, one search alone can miss a far lower form. "], "members": [{"member": "1", "note": "[surface] + pyridine → [Cu with 1 py]. py is pyridine. By a learned potential, the surface with 1 py on its Cu atom is metastable by about 0.3 eV. RPBE and rev-vdW-DF2 are less sure here.", "r²SCAN+rVV10": -0.33, "HSE06-D3(BJ)": -0.26, "rev-vdW-DF2": -0.33, "RPBE": 0.25}, {"member": "2", "note": "[Cu with 1 py] + pyridine → [Cu with 2 py]. With 2 py, the Cu atom has moved 2.5 Å from its site, and is already partly removed. py is pyridine. By a learned potential, the surface with 1 py on its Cu atom is metastable by about 0.3 eV. HSE06-D3(BJ), RPBE and rev-vdW-DF2 are less sure here.", "r²SCAN+rVV10": -0.79, "HSE06-D3(BJ)": -0.78, "rev-vdW-DF2": -0.77, "RPBE": 0.04}], "agreement": {"margin": 0.03, "all methods but RPBE": {"on_each_member's_sign": {"agree": 2, "disagree": 0}, "on_each_pair's_order": {"agree": 1, "disagree": 0}}, "all methods": {"on_each_member's_sign": {"agree": 0, "disagree": 2}, "on_each_pair's_order": {"agree": 1, "disagree": 0}}, "HSE06-D3(BJ) against r²SCAN+rVV10": {"on_each_member's_sign": {"agree": 2, "disagree": 0}, "on_each_pair's_order": {"agree": 1, "disagree": 0}, "mean_difference": 0.04, "mean_absolute_difference_as_percent_of_the_mean_size": 7.1, "mean_absolute_difference_in_changes_between_members_as_percent_of_their_mean_size": 13.0}, "rev-vdW-DF2 against r²SCAN+rVV10": {"on_each_member's_sign": {"agree": 2, "disagree": 0}, "on_each_pair's_order": {"agree": 1, "disagree": 0}, "mean_difference": 0.01, "mean_absolute_difference_as_percent_of_the_mean_size": 1.8, "mean_absolute_difference_in_changes_between_members_as_percent_of_their_mean_size": 4.3}, "RPBE against r²SCAN+rVV10": {"on_each_member's_sign": {"agree": 0, "disagree": 2}, "on_each_pair's_order": {"agree": 1, "disagree": 0}, "mean_difference": 0.705, "mean_absolute_difference_as_percent_of_the_mean_size": 125.9, "mean_absolute_difference_in_changes_between_members_as_percent_of_their_mean_size": 54.3}}}, {"quantity": "the energy for the atom to leave with its ligands, in eV", "methods_and_checks": ["A model of a step in thermal atomic layer etching. Materials and reagents are varied systematically, so this pair needn't be a known or workable etch. Each value is the energy of its equation's right side less the left, so a large positive one is a very unfavourable step. What isn't in square brackets is a gas. Each gas is the one written molecule, though some would condense or form dimers, as those of Al and Ga do strongly. Plane-wave PAW DFT, with no zero-point terms. Learned potentials proposed the structures, r²SCAN+rVV10 converged them, and any other method is a single point on those. RPBE has no dispersion term, so can put a state that dispersion binds, as it does a large adsorbed molecule, far too high. This sort of step hasn't been checked against measurements on surfaces. With two or more ligands on the atom, one search alone can miss a far lower form. "], "members": [{"member": "1", "note": "[Cu with 1 py] → [vacancy] + CuCl₂(py). By a learned potential, the surface with 1 py on its Cu atom is metastable by about 0.3 eV. HSE06-D3(BJ), RPBE and rev-vdW-DF2 are less sure here.", "r²SCAN+rVV10": 2.39, "HSE06-D3(BJ)": 2.42, "rev-vdW-DF2": 1.91, "RPBE": 0.12}, {"member": "2", "note": "[Cu with 2 py] → [vacancy] + CuCl₂(py)₂. With 2 py, the Cu atom has moved 2.5 Å from its site, and is already partly removed. HSE06-D3(BJ), RPBE and rev-vdW-DF2 are less sure here.", "r²SCAN+rVV10": 2.3, "HSE06-D3(BJ)": 2.41, "rev-vdW-DF2": 1.92, "RPBE": -0.26}], "agreement": {"margin": 0.03, "all methods but RPBE": {"on_each_member's_sign": {"agree": 2, "disagree": 0}, "on_each_pair's_order": {"agree": 0, "disagree": 0, "too_close_to_tell": 1}}, "all methods": {"on_each_member's_sign": {"agree": 1, "disagree": 1}, "on_each_pair's_order": {"agree": 0, "disagree": 0, "too_close_to_tell": 1}}, "HSE06-D3(BJ) against r²SCAN+rVV10": {"on_each_member's_sign": {"agree": 2, "disagree": 0}, "on_each_pair's_order": {"agree": 0, "disagree": 0, "too_close_to_tell": 1}, "mean_difference": 0.07, "mean_absolute_difference_as_percent_of_the_mean_size": 3.0, "mean_absolute_difference_in_changes_between_members_as_percent_of_their_mean_size": 88.9}, "rev-vdW-DF2 against r²SCAN+rVV10": {"on_each_member's_sign": {"agree": 2, "disagree": 0}, "on_each_pair's_order": {"agree": 0, "disagree": 0, "too_close_to_tell": 1}, "mean_difference": -0.43, "mean_absolute_difference_as_percent_of_the_mean_size": 18.3, "mean_absolute_difference_in_changes_between_members_as_percent_of_their_mean_size": 111.1}, "RPBE against r²SCAN+rVV10": {"on_each_member's_sign": {"agree": 1, "disagree": 1}, "on_each_pair's_order": {"agree": 1, "disagree": 0}, "mean_difference": -2.42, "mean_absolute_difference_as_percent_of_the_mean_size": 103.0, "mean_absolute_difference_in_changes_between_members_as_percent_of_their_mean_size": 322.2}}}, {"quantity": "the energy of the whole removal from this site, in eV", "methods_and_checks": ["A model of a step in thermal atomic layer etching. Materials and reagents are varied systematically, so this pair needn't be a known or workable etch. Each value is the energy of its equation's right side less the left, so a large positive one is a very unfavourable step. What isn't in square brackets is a gas. Each gas is the one written molecule, though some would condense or form dimers, as those of Al and Ga do strongly. Plane-wave PAW DFT, with no zero-point terms. Learned potentials proposed the structures, r²SCAN+rVV10 converged them, and any other method is a single point on those. RPBE has no dispersion term, so can put a state that dispersion binds, as it does a large adsorbed molecule, far too high. This sort of step hasn't been checked against measurements on surfaces. With two or more ligands on the atom, one search alone can miss a far lower form. "], "members": [{"member": "1", "note": "[surface] + pyridine → [vacancy] + CuCl₂(py). HSE06-D3(BJ), RPBE and rev-vdW-DF2 are less sure here.", "r²SCAN+rVV10": 2.06, "HSE06-D3(BJ)": 2.16, "rev-vdW-DF2": 1.57, "RPBE": 0.37}, {"member": "2", "note": "[surface] + 2 pyridine → [vacancy] + CuCl₂(py)₂. HSE06-D3(BJ), RPBE and rev-vdW-DF2 are less sure here.", "r²SCAN+rVV10": 1.18, "HSE06-D3(BJ)": 1.37, "rev-vdW-DF2": 0.81, "RPBE": 0.04}], "agreement": {"margin": 0.03, "all methods but RPBE": {"on_each_member's_sign": {"agree": 2, "disagree": 0}, "on_each_pair's_order": {"agree": 1, "disagree": 0}}, "all methods": {"on_each_member's_sign": {"agree": 2, "disagree": 0}, "on_each_pair's_order": {"agree": 1, "disagree": 0}}, "HSE06-D3(BJ) against r²SCAN+rVV10": {"on_each_member's_sign": {"agree": 2, "disagree": 0}, "on_each_pair's_order": {"agree": 1, "disagree": 0}, "mean_difference": 0.145, "mean_absolute_difference_as_percent_of_the_mean_size": 9.0, "mean_absolute_difference_in_changes_between_members_as_percent_of_their_mean_size": 10.2}, "rev-vdW-DF2 against r²SCAN+rVV10": {"on_each_member's_sign": {"agree": 2, "disagree": 0}, "on_each_pair's_order": {"agree": 1, "disagree": 0}, "mean_difference": -0.43, "mean_absolute_difference_as_percent_of_the_mean_size": 26.5, "mean_absolute_difference_in_changes_between_members_as_percent_of_their_mean_size": 13.6}, "RPBE against r²SCAN+rVV10": {"on_each_member's_sign": {"agree": 2, "disagree": 0}, "on_each_pair's_order": {"agree": 1, "disagree": 0}, "mean_difference": -1.42, "mean_absolute_difference_as_percent_of_the_mean_size": 87.3, "mean_absolute_difference_in_changes_between_members_as_percent_of_their_mean_size": 62.5}}}, {"quantity": "the energy of the whole removal from the bulk crystal, in eV", "methods_and_checks": ["A model of a step in thermal atomic layer etching. Materials and reagents are varied systematically, so this pair needn't be a known or workable etch. Each value is the energy of its equation's right side less the left, so a large positive one is a very unfavourable step. What isn't in square brackets is a gas. Each gas is the one written molecule, though some would condense or form dimers, as those of Al and Ga do strongly. Plane-wave PAW DFT, with no zero-point terms. Learned potentials proposed the structures, r²SCAN+rVV10 converged them, and any other method is a single point on those. RPBE has no dispersion term, so can put a state that dispersion binds, as it does a large adsorbed molecule, far too high. This sort of step hasn't been checked against measurements on surfaces. With two or more ligands on the atom, one search alone can miss a far lower form. "], "members": [{"member": "1", "note": "[Cu's share of the crystal] + pyridine → CuCl₂(py).", "r²SCAN+rVV10": 0.5, "HSE06-D3(BJ)": 0.57, "rev-vdW-DF2": 0.35, "RPBE": -0.36}, {"member": "2", "note": "[Cu's share of the crystal] + 2 pyridine → CuCl₂(py)₂.", "r²SCAN+rVV10": -0.37, "HSE06-D3(BJ)": -0.23, "rev-vdW-DF2": -0.42, "RPBE": -0.69}], "agreement": {"margin": 0.03, "all methods but RPBE": {"on_each_member's_sign": {"agree": 2, "disagree": 0}, "on_each_pair's_order": {"agree": 1, "disagree": 0}}, "all methods": {"on_each_member's_sign": {"agree": 1, "disagree": 1}, "on_each_pair's_order": {"agree": 1, "disagree": 0}}, "HSE06-D3(BJ) against r²SCAN+rVV10": {"on_each_member's_sign": {"agree": 2, "disagree": 0}, "on_each_pair's_order": {"agree": 1, "disagree": 0}, "mean_difference": 0.105, "mean_absolute_difference_as_percent_of_the_mean_size": 24.1, "mean_absolute_difference_in_changes_between_members_as_percent_of_their_mean_size": 8.0}, "rev-vdW-DF2 against r²SCAN+rVV10": {"on_each_member's_sign": {"agree": 2, "disagree": 0}, "on_each_pair's_order": {"agree": 1, "disagree": 0}, "mean_difference": -0.1, "mean_absolute_difference_as_percent_of_the_mean_size": 23.0, "mean_absolute_difference_in_changes_between_members_as_percent_of_their_mean_size": 11.5}, "RPBE against r²SCAN+rVV10": {"on_each_member's_sign": {"agree": 1, "disagree": 1}, "on_each_pair's_order": {"agree": 1, "disagree": 0}, "mean_difference": -0.59, "mean_absolute_difference_as_percent_of_the_mean_size": 135.6, "mean_absolute_difference_in_changes_between_members_as_percent_of_their_mean_size": 62.1}}}]}